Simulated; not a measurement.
{"property": "ideal shear strength", "host": "HfO2", "host_structure": "polar orthorhombic", "load": "shear on (1 1 0) along [0 0 1]", "series": ["Ideal strengths of polar orthorhombic HfO2", "The ideal strength of polar orthorhombic crystals in shear on (1 1 0) along [0 0 1]"], "definition": "The crystal's (1 1 0) planes, whose normal is z, are sheared evenly towards [0 0 1], which is x, with its atoms and the other five stresses relaxed. The ideal strength is the first peak of the true stress against the engineering strain, along a path that keeps the cell's periodicity and the symmetry that the load leaves. It is an upper bound for a crystal with no defects, and real ones usually fail far below it.", "method": "r²SCAN, PBEsol and RPBE each relaxed the crystal and followed its own path, in VASP 6.6.1 (a patched build), in a cell of 12 atoms with 128 k-points and Gaussian smearing of 0.07 eV. All values are from plane waves to 600 eV and the PAW datasets Hf_sv_GW and O_GW_new. Stresses were corrected for the basis's Pulay stress. An optimiser of ours relaxed whatever the load's symmetry leaves free, until what was left should change the stress by about 1% or 0.02 GPa, though a point, even the peak, can be some 6% high where the crystal is about to give way. The highest point was then nudged, within that symmetry, and relaxed again more tightly. A fall of under 2% or 0.03 GPa isn't counted as a peak. The peak is the highest calculated point, so its strain can be off by half a step, and its stress can be about 2% low. HSE06 is a single point at r²SCAN's peak, on 27 k-points. Its stress is the slope of its energy along that path, with r²SCAN's change to the finer mesh added, so it only estimates its own peak. The runs had no spin. r²SCAN's path was tested near its highest stress, and further back if it was unstable there. The test took the phonons by finite displacements (Phonopy), at Γ alone, and long waves in every direction from the elastic constants under that stress. It misses instabilities at other wavevectors, and any that has healed by that strain. Wavevectors are in the conventional cell's reciprocal vectors. Gaps are those on the k-mesh. There is no spin–orbit coupling, zero-point motion or temperature.", "known_errors": "On the cases calculated so far, the main method missed its check against published measurements, most of them taken from abstracts or at second hand: a crystal's lowest limit in shear differed from the stress at an indenter's first pop-in by 38% (1.9 GPa) at the median of 22 crystals, and was the higher in 12, and the order was right in 83% of the pairs whose measurements differ by over 30%. In a sample of cases, a finer k-mesh with less smearing moved most peaks by under 1%, but several metals' by up to 7%. Where a curve pauses, the mesh can also decide whether that pause counts as the first peak, and so change the value severalfold. Single points in a second code, our DFT code, on the same structures gave most peak stresses within 2%, and all over 1 GPa within 6%. Where PBEsol's peak was estimated in the same way as HSE06's, as a test, it missed that functional's own by 1% at the median, but by over 10% in a few cases.", "doubts": ["Some of these results are doubtful; see the notes after them."], "peak_stress_GPa": {"r2SCAN": 7.24, "PBEsol": 7.54, "RPBE": 2.59, "HSE06": 6.6}, "agreement": "The methods span 4.95 GPa, or 83% of their mean size.", "strain_at_the_peak_percent": {"r2SCAN": 8.8, "PBEsol": 9.6, "RPBE": 4.4}, "how_the_path_ends": {"r2SCAN and PBEsol": "The stress passes through a smooth peak.", "RPBE": "The stress falls steeply or the crystal gives way between the peak and a strain of 4.8%."}, "earlier_instability": "In r²SCAN no tested phonon or long wave is clearly unstable at a strain of 8.8%, where the stress is 100% of its highest.", "peak_stress_over_modulus_under_this_load_r2SCAN": 0.073, "unstrained_crystal": {"space_group": "Pca2_1 (29)", "conventional_cell_to_which_the_indices_refer": {"r2SCAN": {"a_ang": 5.237, "b_ang": 5.026, "c_ang": 5.052}, "PBEsol": {"a_ang": 5.225, "b_ang": 5.017, "c_ang": 5.039}, "RPBE": {"a_ang": 5.339, "b_ang": 5.099, "c_ang": 5.135}}, "modulus_under_this_load_from_the_elastic_constants_r2SCAN_GPa": 99, "the_same_from_a_parabola_through_the_path's_first_three_points_r2SCAN_GPa": 100, "structure_r2SCAN": {"cell_ang": [[0.0, 3.779, 3.626], [0.0, -3.48, 3.626], [5.052, 0.0, 0.0]], "atoms_ang": ["Hf 1.256 -0.806 1.089", "Hf 3.782 1.105 6.163", "Hf 1.256 -0.535 4.589", "Hf 3.782 0.835 2.663", "O 0.554 1.142 1.589", "O 3.080 -0.842 5.663", "O 0.554 0.045 6.514", "O 3.080 0.255 0.738", "O -0.007 -0.994 2.803", "O 2.519 1.294 4.449", "O -0.007 1.169 4.330", "O 2.519 -0.870 2.922"]}}, "path_r2SCAN": {"columns": ["strain_percent", "stress_GPa", "energy_meV_per_atom", "volume_change_percent", "strain_along_z_percent", "the_Hf–O_bond_that_stretches_most_ang", "gap_eV"], "rows": ["0.0 | 0.0 | 0.0 | 0.0 | 0.0 | 2.235 | 4.94", "1.4 | 1.38 | 0.7 | 0.0 | 0.0 | 2.252 | 4.93", "3.5 | 3.41 | 4.2 | 0.1 | 0.0 | 2.283 | 4.89", "5.2 | 5.0 | 9.3 | 0.2 | 0.0 | 2.317 | 4.86", "6.1 | 5.72 | 12.5 | 0.3 | 0.1 | 2.338 | 4.84", "7.0 | 6.38 | 16.2 | 0.4 | 0.1 | 2.363 | 4.83", "8.8 | 7.24 | 24.5 | 0.9 | 0.2 | 2.454 | 4.84", "9.2 | 7.06 | 26.6 | 1.2 | 0.4 | 2.515 | 4.86"]}, "tests_of_stability_r2SCAN": {"columns": ["strain_percent", "lowest_phonon", "stiffness_of_the_softest_long_wave_GPa"], "rows": ["8.8 | 2.58 THz at Γ | 2.7"]}, "path_PBEsol_strain_percent_and_stress_GPa": "0.0 0.0; 1.4 1.32; 3.5 3.26; 5.2 4.79; 6.1 5.51; 7.0 6.19; 8.8 7.28; 9.6 7.54; 10.1 7.51", "path_RPBE_strain_percent_and_stress_GPa": "0.0 0.0; 1.4 1.02; 2.4 1.76; 3.0 2.1; 3.5 2.41; 4.4 2.59", "at_the_highest_stress_r2SCAN": {"space_group": "P1 (1)", "stresses_xx_yy_zz_yz_xz_xy_GPa_tension_positive": [0.0, 0.01, 0.0, 0.0, 7.24, 0.0], "bonds_in_the_cell_with_their_lengths_unstrained_and_here_ang": ["1 Hf–O: 2.24 to 2.45", "1 Hf–O: 2.23 to 2.37", "1 Hf–O: 2.24 to 2.34", "1 Hf–O: 2.12 to 2.18", "1 O–O: 2.52 to 2.59", "2 Hf–O: 2.13 to 2.17", "1 O–O: 2.53 to 2.57", "24 more sets", "1 Hf–O: 2.14 to 2.08", "1 Hf–O: 2.12 to 2.06", "1 Hf–O: 2.14 to 2.07"], "structure": {"cell_ang": [[0.342, 3.793, 3.635], [0.294, -3.486, 3.635], [5.068, 0.0, 0.0]], "atoms_ang": ["Hf 1.388 -0.789 1.024", "Hf 4.334 1.139 6.159", "Hf 1.689 -0.530 4.642", "Hf 4.048 0.836 2.678", "O 0.684 1.158 1.542", "O 3.524 -0.838 5.759", "O 1.064 0.033 6.569", "O 3.154 0.314 0.772", "O 0.227 -1.016 2.731", "O 2.954 1.293 4.510", "O 0.406 1.103 4.305", "O 2.789 -0.862 2.932"]}}, "gaps_there_on_HSE06's_mesh_eV": {"HSE06": 5.99, "r2SCAN": 4.86}, "notes_on_the_results": {"doubts": ["The functionals peak at very different strains, so they may not fail in the same way."]}, "run_times": ["r²SCAN relaxation of the crystal, in VASP (12 atoms): 369 s on 32 vCPUs (Intel Xeon).", "r²SCAN relaxations along the path, in VASP, 2 runs (12 atoms): 1,224 to 1,252 s each on 32 vCPUs (AMD EPYC).", "HSE06 single point at the peak, in VASP (12 atoms): 1,089 s on 32 vCPUs (AMD EPYC).", "r²SCAN single point at the peak, in VASP (12 atoms): 25 s on 32 vCPUs (AMD EPYC).", "r²SCAN phonons and stiffness of the unstrained crystal, in VASP (24 atoms): 2,700 s on 32 vCPUs (AMD EPYC).", "r²SCAN phonons and stiffness of the strained crystal, in VASP (12 atoms): 3,058 s on 32 vCPUs (AMD EPYC).", "PBEsol relaxation of the crystal, in VASP (12 atoms): 151 s on 32 vCPUs (AMD EPYC).", "PBEsol relaxations along the path, in VASP, 2 runs (12 atoms): 238 to 1,272 s each on 32 vCPUs (Intel Xeon).", "RPBE relaxation of the crystal, in VASP (12 atoms): 165 s on 32 vCPUs (Intel Xeon).", "RPBE relaxations along the path, in VASP, 2 runs (12 atoms): 641 to 1,363 s each on 32 vCPUs (AMD EPYC)."]}